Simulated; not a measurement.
{"formula": "AgMn2InSe4", "space_group": "I-42m", "property": "effective masses", "method": {"name": "r²SCAN+rVV10 without spin–orbit coupling or phonons, as the bare bands' conductivity masses, averaged over each edge's carriers at 300 K", "program": "The DFT code and BoltzTraP2 26.3.1", "known_error": "We have no test on magnets, whose masses depend strongly on the functional."}, "notes": ["A carrier's mass is the harmonic mean over directions.", "The distance to the next band is the least at one k-point, among the states within 0.1 eV of the edge.", "Spin–orbit coupling on its heavy atoms can change the masses markedly.", "The moments are held in their order, which a real crystal may have lost at 300 K. Another order, even of nearly the same energy, can halve or double a heavy mass.", "The remaining notes are on the crystal's structure and ground state.", "Without a U, the gap in r²SCAN+rVV10 of a compound with moments on an open d shell can be several times too narrow.", "r²SCAN+rVV10 can choose the wrong magnetic order, or give one to a crystal that really has none."], "structure": {"cell": {"a": 5.967, "c": 11.672}, "sites": [["Ag", "2a", 0, 0, 0], ["Mn", "4d", 0, 0.5, 0.25], ["In", "2b", 0, 0, 0.5], ["Se", "8i", 0.2469, 0.2469, 0.368]], "relaxed_in": "r²SCAN+rVV10", "starting_structure": "a guess, made by putting other elements into another crystal's structure, and relaxing or resizing it with learned potentials"}, "values": {"electron_mass_mₑ": 0.26, "electron_masses_by_direction_mₑ": {"in the ab plane": 0.24, "along c": 0.29}, "electron_density_of_states_mass_mₑ": 0.24, "effective_density_of_conduction_states_at_300_K_per_cm3": 3e+18, "conduction_bottom_at": "Γ", "distance_to_the_next_conduction_band_of_its_spin_eV": 1.0, "hole_mass_mₑ": 2.9, "hole_masses_by_direction_mₑ": {"in the ab plane": 3.7, "along c": 2.0}, "hole_density_of_states_mass_mₑ": 4.7, "effective_density_of_valence_states_at_300_K_per_cm3": 2.6e+20, "valence_top_at": "Γ", "distance_to_the_next_valence_band_of_its_spin_eV": 0.04}, "ground_state": {"method": "r²SCAN+rVV10", "program": "dft", "energy_above_hull_meV_per_atom": 13, "magnetic_order": "antiferromagnetic"}, "run_times": {"this_property": ["r²SCAN+rVV10 single point with band energies, 6 runs (8 atoms, 200 k-points, spin-polarised): from 14 s (bands at 39 k-points) to 45 s (bands at 320 k-points) on 16 vCPUs, summing to 3.3 min.", "BoltzTraP2, band interpolation and Boltzmann transport (8 atoms, 8 bands, 605 irreducible k-points): 28 s on 4 vCPUs (AMD EPYC).", "Together these used 55 vCPU-minutes."]}}